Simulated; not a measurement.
{"film": "amorphous Ga–Zn oxide (Ga:Zn = 1:1)", "defect": "one added F", "series": "Added F atoms in amorphous Ga–Zn oxide (Ga:Zn = 1:1), from site to site", "method": "Plane-wave PAW DFT in our DFT code, at the one k-point (¼, ¼, ¼) and at the film's own fixed lattice. r²SCAN found the structures, with the middle of a smooth cutoff at 330 eV in the searches and then at 540 eV. HSE06, DD-PBE0 and HISS are single points at those structures, at 510 eV. DD-PBE0 has 1/ε∞ = 0.306 of exact exchange, by the film's calculated ε∞, and HISS is a double range-separated hybrid. An even number of electrons was relaxed without spin, and then tested for a lower magnetic state in r²SCAN, but not in the hybrids. \"HSE06, relaxed\" is no single point, but has each structure converged again in HSE06. At each charge DFT relaxed starting structures about the site. Where a first round of those gave a form of the wanted sort, with an even number of electrons, a learned potential proposed more. The lowest form of that sort was taken, which needn't be the lowest in the cell. Where hops were searched, it then settled, step by step, into any lower minimum that it reaches with its charge kept, either over less than 0.2 eV or, if that minimum is no hop away, by a way no higher than its lowest hop. The film wasn't annealed about it. Only the ion F⁻ was searched, between the film's atoms or in the place of an O that it pushes out. The first starts lay within about 3.5 Å of the chosen O, and were followed wherever they relaxed to. A hop moves the defect by over 1.5 Å, or changes which anions are bonded to each other. It keeps its charge all the way, and in r²SCAN has a barrier back of at least 0.15 eV. Ways on which the charge leaves for a band weren't aimed at, and don't count. A move of under 2.5 Å counts only if the ion both loses a metal and gains one. Changing places with an O was hardly searched. A hop may only cross the void that it's in, and leaving that can take several times as much, so the lowest doesn't show how mobile it is. A hop's barrier is r²SCAN's highest saddle over the start, with no zero-point energy or correction for images. Where it has several, those within 0.1 eV of that one were tested too, and some lower ones, as where its prefactor is large. Its rate adds the waiting time over any of them that lengthens the wait by a quarter or more in some method. An untested one may still be the slowest. A rate is along that one way, and counts no time in any minimum but the start. A hop's end may fall further. A single hop may be undone, so these aren't the activation energies of diffusion. Climbing-image nudged elastic bands (NEBs) ran towards the likeliest neighbouring minima. A saddle was sought at each hump, and any that converged was relaxed down both sides, until saddles, or NEBs with no hump, joined the two ends, or a few rounds had run. The lowest hops found are given, with each sort of end in turn. Rates are from harmonic transition-state theory with quantum modes and no thermal expansion, times Skodje and Truhlar's tunnelling factor for a parabolic barrier. A prefactor is one saddle's rate divided by exp(−barrier/kT), so it includes the zero-point energy, which the barrier leaves out. Every method's rate has r²SCAN's prefactor, in which any other mode within 15 cm⁻¹ of zero counts as 15. The modes are the whole cell's, at the lower cutoff. Structures and charges are r²SCAN's. A way that was still unjoined after a few rounds of NEBs was dropped, unless those put it under every joined hop, in which case more were run. In, Ga and Zn count as bonded to O, F or N within 2.65, 2.35 and 2.5 Å, and to Cl within 0.35 more. Two anions are bonded within 2.1 Å, or 2.3 with Cl. A metal's count of O leaves out an added O₂. Its bond to O is broken or made if it passes that length by 0.15 Å on both sides.", "film's_making": "The film is modelled by 8 cubic, periodic and stoichiometric cells of 162 atoms, with no surface and no hydrogen of their own. A learned potential cooled each from a melt, at 10 K/ps from 1,900 to 700 K, at no pressure. r²SCAN relaxed the cells to zero pressure, though a cube keeps a shear stress of about 1 GPa, and aged them: it put a vacancy (neutral, and +2) or a proton at each O, or a hydride beside each metal atom, relaxed, undid that and relaxed again, and kept any form that was over 0.04 eV lower with no O–O or metal–metal bond. A wider search can still find lower ones. A sputtered or ALD film isn't made so, and its structure may differ.", "known_errors": "At 14 sites of seven such defects in two compositions, r²SCAN's search was repeated with about twice the starts and paths. Two, of F and Cl in an O's place, found lower starts and hadn't ended. Of the others' 14 lowest barriers, eight stayed within 0.05 eV, and six fell, by 3 to 23%, so a lower hop is often missed. Converged again in cells four times as large, in r²SCAN at the lower cutoff, 13 barriers moved by 0.06 eV (root mean square; 4% of their mean), and one of them by about 20%. Another, which moves 26 atoms, didn't converge there. At the same structures, 94 r²SCAN barriers, none of them O₂'s, differed in VASP by 0.05 eV (root mean square; 4% of their mean), and the oxide ion's by 9%. Against the RPA at the same structures, 131 barriers of F, Cl, N₂ and the oxide ion differed by 8% in r²SCAN, 4% in HSE06, 5% in DD-PBE0 and 14% in HISS (root mean squares, over their mean of 1.3 eV). These defects' prefactors weren't tested, and nor was the harmonic approximation.", "lab_check": "We know of no measured barrier or rate that is surely this defect's, so these values are unchecked.", "cell": {"atoms": "Ga36 Zn36 O90", "side_Å": 12.65, "film's_density_g/cm³": 5.17}, "site": "cell 8, site 152, an O that was chosen at random, apart from its cell's others", "charges": [{"charge": "−1", "start": {"it_is": "a fluoride ion", "its_anions": [{"atom": "F", "its_metals_(and_how_many_O_each_has)": "Ga at 1.99 Å (4 O), Zn at 2.01 Å (4 O), Zn at 2.18 Å (4 O)", "Bader_charge_e": -0.8}]}, "search": "46 relaxations at neighbouring places, 38 NEBs and 46 saddles, some of which may be the same", "hops": [{"hop": "F moves to another place", "its_move_Å": 2.13, "its_metals": {"kept": "Zn", "lost": "GaZn", "gained": "GaZn"}, "saddles_on_the_way": 1, "film's_change": {"furthest_move": "F by 2.13 Å", "move_over_0.5_Å": "1 F and 1 Zn", "bonds_broken": "1 Zn–O", "bonds_made": "1 Zn–O"}, "saddle": {"its_unstable_mode_moves_most": "F", "its_anions": [{"atom": "F", "its_metals_(and_how_many_O_each_has)": "Zn at 2.04 Å (4 O), Ga at 2.06 Å (4 O)", "Bader_charge_e": -0.81}], "atoms_within_3.5_Å_of_the_moving_F_xyz": "F 0.00 0.00 0.00; Zn -1.50 -0.02 1.38; Ga -0.77 -1.25 -1.45; O 1.10 -1.47 -1.52; Ga 2.13 -1.15 0.00; O -2.28 -1.07 -0.34; O -0.40 1.64 1.91; Zn 0.78 2.44 0.47; O 0.88 2.13 -1.43; O 1.47 -1.93 1.58; O -1.21 -1.40 2.65; Zn -0.70 2.05 -2.48; O -1.18 -0.38 -3.07; O 2.20 1.83 1.74", "imaginary_wavenumber_cm⁻¹": 85}, "end": {"it_is": "a fluoride ion", "its_anions": [{"atom": "F", "its_metals_(and_how_many_O_each_has)": "Ga at 1.88 Å (4 O), Zn at 2.25 Å (4 O), Zn at 2.34 Å (4 O)", "Bader_charge_e": -0.81}]}, "end_over_the_start_eV": {"r²SCAN": 0.23, "HSE06": 0.26, "DD-PBE0": 0.28, "HISS": 0.33, "HSE06, relaxed": 0.26}, "barrier_eV": {"r²SCAN": 0.48, "HSE06": 0.5, "DD-PBE0": 0.53, "HISS": 0.6, "HSE06, relaxed": 0.5}, "barrier's_range_across_methods": {"eV": 0.13, "percent_of_their_mean": 24}, "zero-point_change_eV": -0.03, "rates": {"100 °C": {"prefactor_THz": 18.0, "log10_of_the_rate_per_second": {"r²SCAN": 6.8, "HSE06": 6.5, "DD-PBE0": 6.0, "HISS": 5.1, "HSE06, relaxed": 6.5}, "range_in_decades": 1.7}, "250 °C": {"prefactor_THz": 16.0, "log10_of_the_rate_per_second": {"r²SCAN": 8.6, "HSE06": 8.4, "DD-PBE0": 8.1, "HISS": 7.4, "HSE06, relaxed": 8.4}, "range_in_decades": 1.2}, "400 °C": {"prefactor_THz": 15.0, "log10_of_the_rate_per_second": {"r²SCAN": 9.6, "HSE06": 9.4, "DD-PBE0": 9.2, "HISS": 8.7, "HSE06, relaxed": 9.4}, "range_in_decades": 1.0}}}, {"hop": "F moves to another place", "its_move_Å": 4.23, "its_metals": {"kept": "none", "lost": "GaZn2", "gained": "Zn3"}, "saddles_on_the_way": 3, "film's_change": {"furthest_move": "F by 4.23 Å", "move_over_0.5_Å": "1 F, 5 O, 4 Zn and 1 Ga", "bonds_broken": "1 Ga–O and 4 Zn–O", "bonds_made": "2 Ga–O and 4 Zn–O"}, "saddle": {"its_unstable_mode_moves_most": "F", "its_anions": [{"atom": "F", "its_metals_(and_how_many_O_each_has)": "Zn at 1.91 Å (3 O), Zn at 2.05 Å (4 O), Ga at 2.28 Å (4 O)", "Bader_charge_e": -0.79}], "atoms_within_3.5_Å_of_the_moving_F_xyz": "F 0.00 0.00 0.00; Zn -0.14 -1.76 0.72; Zn 0.57 1.83 0.72; Ga -1.64 -0.33 -1.55; O -0.90 -2.00 -1.18; O 1.95 1.57 -0.75; O -1.23 1.81 1.60; O -0.90 1.20 -2.27; Ga 0.94 1.57 -2.27; O -3.06 -0.12 -0.34; O -1.57 -2.14 1.93; Zn 3.21 0.20 -0.77; O 1.66 -2.61 1.28; O -0.23 3.44 -0.23; O 1.99 1.99 2.00; Zn 0.60 -2.48 -2.35; O 0.84 -0.46 3.36", "imaginary_wavenumber_cm⁻¹": 48}, "end": {"it_is": "a fluoride ion", "its_anions": [{"atom": "F", "its_metals_(and_how_many_O_each_has)": "Zn at 1.98 Å (4 O), Zn at 2.02 Å (4 O), Zn at 2.24 Å (4 O)", "Bader_charge_e": -0.79}]}, "end_over_the_start_eV": {"r²SCAN": 0.37, "HSE06": 0.36, "DD-PBE0": 0.38, "HISS": 0.46, "HSE06, relaxed": 0.36}, "barrier_eV": {"r²SCAN": 0.93, "HSE06": 0.92, "DD-PBE0": 0.93, "HISS": 1.04, "HSE06, relaxed": 0.93}, "barrier's_range_across_methods": {"eV": 0.12, "percent_of_their_mean": 12}, "zero-point_change_eV": -0.04, "rates": {"100 °C": {"prefactor_THz": 160.0, "log10_of_the_rate_per_second": {"r²SCAN": 1.6, "HSE06": 1.7, "DD-PBE0": 1.6, "HISS": 0.1, "HSE06, relaxed": 1.6}, "range_in_decades": 1.6}, "250 °C": {"prefactor_THz": 150.0, "log10_of_the_rate_per_second": {"r²SCAN": 5.2, "HSE06": 5.3, "DD-PBE0": 5.2, "HISS": 4.1, "HSE06, relaxed": 5.2}, "range_in_decades": 1.1}, "400 °C": {"prefactor_THz": 140.0, "log10_of_the_rate_per_second": {"r²SCAN": 7.2, "HSE06": 7.2, "DD-PBE0": 7.2, "HISS": 6.4, "HSE06, relaxed": 7.2}, "range_in_decades": 0.9}}}], "barriers_of_the_other_hops_that_were_found,_in_r²SCAN_at_the_lower_cutoff_eV": [1.0, 1.03, 1.12, 1.18, 1.34, 1.39, 1.68, 1.88, 2.49], "notes": ["While its hops were searched, it settled 0.19 eV under the first search's lowest form, in r²SCAN, and they start from there."]}], "note_on_the_runs": "A run of rough relaxations has up to four, with the time of all and the steps of the longest.", "run_times": ["rough r²SCAN relaxations of a search, in our DFT code, 13 runs (163 atoms): 239 to 1,274 s each on 4 vCPUs (AMD EPYC, AMD EPYC 9755, Intel Xeon).", "rough r²SCAN bands, with their saddles and descents, in our DFT code, 38 runs (163 atoms): 322 to 7,361 s each on 4 vCPUs (AMD EPYC, AMD EPYC 9755, Intel Xeon).", "r²SCAN saddle search and single point, in our DFT code, 2 runs (163 atoms): 351 to 360 s each on 8 vCPUs (AMD EPYC 9755, Intel Xeon).", "single points in HSE06, DD-PBE0, HISS, with the search for lower states, in our DFT code, 4 runs (163 atoms): 42 to 45 s each on one H100.", "HSE06 saddle search and single point, in our DFT code, 2 runs (163 atoms): 26 to 30 s each on one H100.", "r²SCAN relaxation and single point, in our DFT code, 2 runs (163 atoms): 246 to 247 s each on 8 vCPUs (AMD EPYC 9755).", "HSE06 relaxation and single point, in our DFT code, 2 runs (163 atoms): 21 to 22 s each on one H100.", "the whole cell's rough r²SCAN force constants, by finite differences, in our DFT code, 3 runs (163 atoms): 183 to 194 s each on one H100."]}